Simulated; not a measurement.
{"formula": "SrIn2As2O7", "space_group": "R32", "property": "Raman spectrum", "method": {"name": "harmonic modes at Γ, from force constants, Born charges and Raman tensors by perturbation theory in r²SCAN, with Placzek's formula for a powder's areas at 532 nm and 300 K, off resonance", "program": "The DFT code, with our own scripts for the modes, their symmetries and their areas", "known_error": "In our tests on 40 insulators, half of 110 measured Raman lines were met within 1.4%, and nine in ten within 7%; none of those crystals had an imaginary mode at Γ."}, "notes": ["Strongest means of largest area. Widths aren't calculated, and a narrow line may stand taller.", "A mode whose frequency is imaginary or zero has no Raman strength.", "Only a few kinds of bond are examined in naming a mode's motion, so it may also stretch others.", "A negative frequency is an imaginary one.", "Stability away from Γ wasn't calculated.", "The remaining notes are on the crystal's structure and ground state.", "The gap in r²SCAN is typically 20 to 30% too narrow, by our tests."], "caution": "Some of these results are doubtful; see the notes after them.", "values": {"lines_allowed_by_symmetry": 16, "strongest_line_cm-1": null, "strongest_line_percent_of_area": null, "strongest_line_efficiency_1e-9_per_cm_per_sr": null, "total_efficiency_1e-9_per_cm_per_sr": null, "lines": [{"frequency_cm-1": -59, "symmetry": "E", "area_percent_of_strongest": null, "kinetic_energy_and_motion": "O 97%"}, {"frequency_cm-1": 42, "symmetry": "E", "area_percent_of_strongest": null, "kinetic_energy_and_motion": "In 45%, As 29%, O 26%"}, {"frequency_cm-1": 116, "symmetry": "E", "area_percent_of_strongest": null, "kinetic_energy_and_motion": "Sr 68%, In 16%"}, {"frequency_cm-1": 123, "symmetry": "A1", "area_percent_of_strongest": null, "kinetic_energy_and_motion": "As 67%, O 32%"}, {"frequency_cm-1": 130, "symmetry": "E", "area_percent_of_strongest": null, "kinetic_energy_and_motion": "O 49%, As 30%, In 18%"}, {"frequency_cm-1": 163, "symmetry": "E", "area_percent_of_strongest": null, "kinetic_energy_and_motion": "O 35%, As 26%, In 25%"}, {"frequency_cm-1": 226, "symmetry": "A1", "area_percent_of_strongest": null, "kinetic_energy_and_motion": "In 93%"}, {"frequency_cm-1": 235, "symmetry": "E", "area_percent_of_strongest": null, "kinetic_energy_and_motion": "O 52%, As 25%, In 22%"}, {"frequency_cm-1": 245, "symmetry": "E", "area_percent_of_strongest": null, "kinetic_energy_and_motion": "O 64%, In 18%, As 17%"}, {"frequency_cm-1": 276, "symmetry": "A1", "area_percent_of_strongest": null, "kinetic_energy_and_motion": "O 83%, As 16%"}, {"frequency_cm-1": 496, "symmetry": "E", "area_percent_of_strongest": null, "kinetic_energy_and_motion": "O 86%"}, {"frequency_cm-1": 503, "symmetry": "E", "area_percent_of_strongest": null, "kinetic_energy_and_motion": "O 89%"}, {"frequency_cm-1": 562, "symmetry": "A1", "area_percent_of_strongest": null, "kinetic_energy_and_motion": "O 89%"}, {"frequency_cm-1": 596, "symmetry": "E", "area_percent_of_strongest": null, "kinetic_energy_and_motion": "O 86%; stretches As–O"}, {"frequency_cm-1": 604, "symmetry": "E", "area_percent_of_strongest": null, "kinetic_energy_and_motion": "O 85%, As 15%; stretches As–O"}, {"frequency_cm-1": 740, "symmetry": "A1", "area_percent_of_strongest": null, "kinetic_energy_and_motion": "O 89%; stretches As–O"}], "optical_modes_by_where_symmetry_allows_them": {"Raman": "5A1", "infrared": "6A2", "Raman and infrared": "11E"}, "mean_electronic_permittivity": 3.12}, "structure": {"cell": {"a": 5.479, "c": 26.031}, "sites": [["Sr", "3a", 0, 0, 0], ["In", "6c", 0, 0, 0.4248], ["As", "6c", 0, 0, 0.2395], ["O", "3b", 0, 0, 0.5], ["O", "18f", 0.0412, 0.3936, 0.94]], "relaxed_in": "r²SCAN", "starting_structure": "a guess, made by putting other elements into a known structure and scaling its cell"}, "ground_state": {"method": "r²SCAN", "program": "dft", "energy_above_hull_meV_per_atom": 146, "magnetic_order": "none"}, "notes_on_the_results": {"notes": ["Its lines under 50 cm⁻¹ aren't counted among the strongest, in the shares or in the efficiencies. They lie close to the laser's own line, and their areas go nearly as the inverse square of an unsure frequency. As calculated, and in percent of the strongest line above 50 cm⁻¹, the area is 26 at 42 cm⁻¹.", "By the unsettled areas, the line of largest area above 50 cm⁻¹, at 562 cm⁻¹ and of symmetry A1, has an efficiency of 121 × 10⁻⁹ per cm and steradian, and 35% of the area of all the transverse lines above 50 cm⁻¹. Together, they have 345 × 10⁻⁹ per cm and steradian.", "No strongest line or area counts as a value, since the structure is unstable as calculated.", "In the vibration at 562 cm⁻¹, with the largest move of an atom taken as 0.1 Å, the first-order changes of length include −0.02 to +0.10 Å for In–O (1.96 to 2.08 Å long, and changing most at 2.08) and −0.06 Å for Sr–O (2.58 Å long).", "For the three strongest lines above 50 cm⁻¹ by the unsettled areas, the sites with at least 15% of the kinetic energy are: O2 (89%) in the A1 line at 562 cm⁻¹; In (93%) in the A1 line at 226 cm⁻¹; Sr (68%) and In (16%) in the E line at 116 cm⁻¹. An element's sites are numbered in the structure's order.", "An imaginary frequency means that in r²SCAN the crystal would distort along that vibration. Moving the atoms along the vibration at 59i cm⁻¹ would lower the space group to C2, or further, depending on how its components are combined.", "Polar modes are given at their transverse frequencies, with only the Raman area that is scattered within about 15 cm⁻¹ of those. Their longitudinal and oblique waves scatter at other frequencies, up to 891 cm⁻¹, and are left out of the lines, the total and the shares."]}, "run_times": {"this_property": ["r²SCAN DFPT Γ-point phonons, permittivity and Born charges with their ground state (12 atoms, 49 k-points, further k-points of its own for the field's response): 27 s on 16 vCPUs (AMD EPYC).", "r²SCAN DFPT Raman tensors and χ⁽²⁾ with their ground state (12 atoms, 3×3×3 k-mesh, 4×4×4 k-mesh for the density and further k-points of its own for the field's response): 31 s on 16 vCPUs (AMD EPYC).", "Together these used 15 vCPU-minutes."]}}